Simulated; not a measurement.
{"property": "how strain changes a point defect's energies", "host": "α-quartz", "formula": "SiO2", "defect": "Ge on a site of Si paired with an interstitial F", "symbol": "Ge_Si–F_i", "method": "Plane-wave PAW DFT, in a supercell of 144 sites with one k-point away from Γ, Gaussian smearing of 0.01 eV and no symmetry, at 0 K and without vibrations, dispersion or spin–orbit coupling. Each charge starts from its own lowest site, structure and spin, which a search of many sites, rebonded shapes and random moves had found in r²SCAN and HSE06, without strain and with an older build. HSE06 relaxed the atoms to 0.005 eV/Å without strain, and to 0.01 at each strain of the series. DD-r²SCAN and r²SCAN each moved the atoms again, without strain. Each method has its own lattice and elastic constants, and its cutoff's middle is 510 eV in HSE06, 570 eV in DD-r²SCAN and 570 eV in r²SCAN. DD-r²SCAN is a dielectric-dependent global hybrid on r²SCAN, whose 41.7% of exact exchange is the inverse of r²SCAN's optical permittivity. G₀W₀ gives only the slope of the host's gap, on r²SCAN's orbitals and lattice and among 4×4×2 k-points, and warned that its gap or screening isn't converged. Each relaxed cell was searched for lower electronic states, with an open shell's net spin held. A strained one starts from the unstrained structure and magnetic order, so another form may come lower under strain. Dipoles come from the stress less the perfect supercell's, averaged over the defect's own symmetry. Charged formation energies have Kumagai and Oba's correction, with r²SCAN's static permittivity and its slope in the strain. Their dipoles take the band edge's own slope, in place of the program's estimated offset.", "known_error": "Against measurements, and as a share of their mean size, HSE06 missed the volumes of 12 dopants in Si, Ge, GaAs and diamond by 20% on average, the pressure shifts of 16 levels in Si, Ge, GaAs and InP by 19%, and the traceless dipoles of 6 defects in Si and diamond by 26%, with every clear sign right. Most of those levels' shifts are largely the band's own. No other host was checked, and so no oxide or nitride.", "definitions": "Strain and stress are positive in tension. The conventional cell's a lies along x and its b in the plane of x and y, and tensors are listed as xx, yy, zz, yz, xz and xy. The elastic dipole is minus the formation energy's slope in the strain, with the atoms' chemical potentials fixed. The relaxation volume is that energy's slope in the pressure, where 1 Å³ is 6.24 meV/GPa. It's the crystal's change of volume at a fixed number of sites. An atom's listed neighbours are only its nearest, and may leave out bonds that are over about a tenth longer. A charged defect's values depend on where its electrons go, and have the Fermi level tied to the valence band's top unless they name the conduction band. Where a strain splits either edge, dipoles and slopes take its mean, while the series takes the highest valence state and the lowest conduction one. Under biaxial strain the crystal is a film on the named plane with a free face, and under uniaxial stress a bar along the named direction with free sides, both by linear elasticity. Slopes are for the printed orientation under each equivalent plane or direction. The series takes at each sign the one that lowers the energy most, as if the defect could turn. Each charge is oriented and turned by itself, so the difference of two charges' printed slopes needn't be a level's. The values hold only for the printed form and its copies under the host's symmetry. Any form on an unlike site or along an unlike bond wasn't strained, though it can lie close in energy and have slopes of the other sign.", "notes": ["In this host relaxation volumes, and the slopes that follow from them, can depend on the supercell's size. In r²SCAN a larger supercell changed 5 of 14 tested states' relaxation volumes in this host by 12 to 26%.", "A charged state's volume from the pressure series' energies is rough in this host. A level that involves a strongly relaxed state can depend on the cell. ", "By the search it can also take the charge +1, at which it wasn't strained.", "All the methods share a supercell and k-point that needn't have the host's symmetry. Where an unpaired electron has nearly equal orbitals to choose from, that can pick one or turn the dipole.", "The series has no value for the charge -1 at a biaxial strain of +2%, since the whole supercell distorted, so the strained host may not be stable around it."], "host_crystal": {"space_group": "P3_221", "a_b_c_Å": {"HSE06": [4.982, 4.982, 5.467], "DD-r²SCAN": [4.904, 4.904, 5.392], "r²SCAN": [4.919, 4.919, 5.416]}, "volume_per_atom_Å3": {"HSE06": 13.06, "DD-r²SCAN": 12.48, "r²SCAN": 12.61}, "bulk_modulus_GPa": {"HSE06": 32, "DD-r²SCAN": 36, "r²SCAN": 38}, "elastic_constants_in_HSE06_GPa": {"C11": 87, "C12": -3, "C13": 7, "C14": 20, "C24": -20, "C33": 94, "C44": 55, "C56": 20, "C66": 45}, "band_gap_eV": {"HSE06": 7.7, "DD-r²SCAN": 10.63, "r²SCAN": 6.61}, "gap_under_pressure_meV_per_GPa": {"HSE06": 105.0, "DD-r²SCAN": 129.0, "r²SCAN": 93.1, "G₀W₀": 77.2}, "dipole_to_add_per_unit_charge_for_the_conduction_band_in_HSE06_eV": [3.5, 3.5, 3.0, 0.0, 0.0, 0.0]}, "states": [{"charge": 0, "net_spin_μB": 1, "structure_in_HSE06": {"point_group_within_0.04_Å": "1", "in_words": "One F lies between the sites, with 1 Ge at 1.79 Å and 1 O at 2.04 Å. One Ge has 3 O at 1.72 to 1.75 Å, 1 F at 1.79 Å and 1 O at 2.02 Å, and lies on a site of Si, which in the perfect crystal has 4 neighbours at a mean 1.61 Å. One O lies between the sites, with 1 Si at 1.67 Å, 1 Ge at 2.02 Å and 1 F at 2.04 Å. A site of O, which in the perfect crystal has 2 neighbours at a mean 1.61 Å, is empty, with 1 Ge at 1.69 Å and 1 Si at 1.82 Å from its middle. The host's other largest moves are O by 0.61 Å, O by 0.35 Å and O by 0.35 Å. The largest moments, in μB, are 0.70 on O and 0.20 on F.", "nearest_atoms_Å": ["O 0.64 0.06 -0.87", "F -0.89 -0.60 0.30", "Ge -0.03 0.87 0.85", "Si 1.36 -1.41 -1.22", "O -0.51 2.33 0.09", "O 1.61 1.02 1.39", "O -0.90 0.78 2.37", "O 2.38 -0.84 -2.33", "O -2.56 1.95 3.87"]}, "Bader_charges_and_volumes_in_HSE06": "F -0.63 e and 14.5 Å³; Ge +2.69 e and 6.7 Å³; O -0.97 e and 14.1 Å³; the perfect host's O -1.68 e and 18.2 Å³; the perfect host's Si +3.35 e and 2.7 Å³", "elastic_dipole_eV": {"HSE06": [2.5, 1.3, 5.9, 2.2, -5.2, -2.2], "DD-r²SCAN": [3.2, 1.5, 7.4, 2.4, -6.1, -1.9], "r²SCAN": [2.7, 2.0, 5.5, 1.1, -4.1, -1.3]}, "relaxation_volume_Å3": {"HSE06": 15.3, "DD-r²SCAN": 16.8, "r²SCAN": 13.5}, "slopes_of_the_formation_energy": {"meV_per_%_of_biaxial_strain": {"(0 0 1)": {"HSE06": -29, "DD-r²SCAN": -35, "r²SCAN": -34}}, "meV_per_%_of_strain_under_uniaxial_stress": {"[1 0 0], [1 1 0]": {"HSE06": -12, "DD-r²SCAN": -16, "r²SCAN": -14}, "[0 1 0]": {"HSE06": -18, "DD-r²SCAN": -12, "r²SCAN": -14}}}}, {"charge": -1, "net_spin_μB": 0, "structure_in_HSE06": {"point_group_within_0.1_Å": "1", "in_words": "One F lies between the sites, with 1 Ge at 1.81 Å. One Ge has 4 O at 1.76 to 1.83 Å and 1 F at 1.81 Å, and lies 0.24 Å from a site of Si, which in the perfect crystal has 4 neighbours at a mean 1.61 Å. One O has 1 Si at 1.60 Å and 1 Ge at 1.79 Å, and lies 0.66 Å from a site of O, which in the perfect crystal has 2 neighbours at a mean 1.61 Å. The host's other largest moves are O by 0.49 Å, O by 0.38 Å, O by 0.37 Å and O by 0.35 Å.", "nearest_atoms_Å": ["O -0.98 0.77 0.40", "F 0.85 -0.07 -0.94", "Ge 0.08 -0.66 0.60", "Si -1.55 1.36 -0.97", "O 1.57 -0.40 1.50", "O -0.03 -2.24 -0.21", "O -0.91 -1.26 2.01", "O 3.13 0.16 -1.97", "O -2.54 2.56 -0.49", "O 3.83 -1.52 -3.77"]}, "Bader_charges_and_volumes_in_HSE06": "F -0.79 e and 13.8 Å³; Ge +2.70 e and 6.5 Å³; O -1.51 e and 16.1 Å³", "elastic_dipole_eV": {"HSE06": [5.3, 8.3, 1.7, 0.8, -1.4, -0.6], "DD-r²SCAN": [5.5, 9.2, 1.1, 0.7, -1.3, -0.4], "r²SCAN": [5.5, 9.2, 0.8, 0.7, -1.1, -0.5]}, "relaxation_volume_Å3": {"HSE06": 26.7, "DD-r²SCAN": 24.9, "r²SCAN": 23.4}, "relaxation_volume_with_the_Fermi_level_at_the_conduction_band_Å3": {"HSE06": 9.9, "DD-r²SCAN": 4.2, "r²SCAN": 8.5}, "slopes_of_the_formation_energy": {"meV_per_%_of_biaxial_strain": {"(0 0 1)": {"HSE06": -133, "DD-r²SCAN": -146, "r²SCAN": -146}}, "meV_per_%_of_strain_under_uniaxial_stress": {"[1 0 0]": {"HSE06": -46, "DD-r²SCAN": -38, "r²SCAN": -36}, "[1 1 0]": {"HSE06": -72, "DD-r²SCAN": -75, "r²SCAN": -72}, "[0 1 0]": {"HSE06": -74, "DD-r²SCAN": -74, "r²SCAN": -74}}}}], "levels": [{"transition": "(0/-1)", "above_the_valence_band_eV": {"HSE06": 1.73, "DD-r²SCAN": 3.48, "r²SCAN": 1.08}, "growth_of_its_distance_from_the_valence_band_meV_per_GPa": {"HSE06": 71, "DD-r²SCAN": 51, "r²SCAN": 62}, "growth_of_its_distance_from_the_conduction_band_meV_per_GPa": {"HSE06": 34, "DD-r²SCAN": 78, "r²SCAN": 32}}], "agreement_of_the_methods": "Each of the defect's volumes and slopes has 3 methods. Of the 12 that aren't close to zero, they agree on every sign, and their range is a median 20% of the largest size. They agree on the order of the charges' volumes.", "series_in_HSE06": {"hydrostatic_pressure": {"volume_change_%": [-1.5, 0.0, 1.5], "pressure_GPa": [0.52, 0.0, -0.45], "band_gap_eV": [7.754, 7.702, 7.649], "charge_0": {"change_in_formation_energy_meV": [47, 0, -44], "mean_distance_from_F_to_its_1_nearest_Ge_Å": [1.799, 1.791, 1.786], "mean_distance_from_Ge_to_its_3_nearest_O_Å": [1.733, 1.733]}, "charge_-1": {"change_in_formation_energy_meV": [80, 0, -81], "mean_distance_from_F_to_its_1_nearest_Ge_Å": [1.818, 1.814, 1.808], "mean_distance_from_Ge_to_its_4_nearest_O_Å": [1.788, 1.788, 1.788]}, "(0/-1)_above_the_valence_band_eV": [1.765, 1.695]}, "biaxial_strain_on_(0 0 1)": {"strain_%": [-2.0, -1.0, 0.0, 1.0, 2.0], "stress_GPa": [-1.82, -0.88, 0.0, 0.78, 1.53], "volume_change_per_unit_strain": 1.85, "band_gap_eV": [7.834, 7.768, 7.702, 7.633, 7.55], "rise_of_the_valence_top_beyond_its_mean_slope_meV": [-1, -1, 0, 4, 21], "charge_0": {"change_in_formation_energy_meV": [65, 30, 0, -27, -51], "mean_distance_from_F_to_its_1_nearest_Ge_Å": [1.797, 1.795, 1.791, 1.787, 1.782], "mean_distance_from_Ge_to_its_3_nearest_O_Å": [1.733, 1.733, 1.733]}, "charge_-1": {"change_in_formation_energy_meV": [279, 136, 0, -133, null], "mean_distance_from_F_to_its_1_nearest_Ge_Å": [1.816, 1.814, 1.814, 1.814, null], "mean_distance_from_Ge_to_its_4_nearest_O_Å": [1.786, 1.787, 1.788, 1.79, null]}, "(0/-1)_above_the_valence_band_eV": [null]}, "uniaxial_stress_along_[1 0 0]_unless_another_is_named": {"strain_%": [-1.0, 0.0, 1.0], "stress_GPa": [-0.8, 0.0, 0.8], "volume_change_per_unit_strain": 0.89, "band_gap_eV": [7.733, 7.702, 7.657], "rise_of_the_valence_top_beyond_its_mean_slope_meV": [0, 0, 13], "charge_0": {"direction": ["[1 1 0]", null, "[0 1 0]"], "change_in_formation_energy_meV": [14, 0, -23], "mean_distance_from_F_to_its_1_nearest_Ge_Å": [1.794, 1.791, 1.792], "mean_distance_from_Ge_to_its_3_nearest_O_Å": [1.734, 1.733, 1.735]}, "charge_-1": {"direction": ["[1 0 0]", null, "[0 1 0]"], "change_in_formation_energy_meV": [45, 0, -92], "mean_distance_from_F_to_its_1_nearest_Ge_Å": [1.818, 1.814, 1.816], "mean_distance_from_Ge_to_its_4_nearest_O_Å": [1.788, 1.788, 1.791]}}}, "run_times": ["HSE06 relaxation and search for lower states of the perfect supercell, in the DFT code (144 atoms): 24 s on one H200.", "HSE06 relaxation and search for lower states, in the DFT code, 2 runs (145 atoms): 25 to 30 s each on one H100.", "HSE06 relaxations and searches for lower states under strain of the perfect supercell, in the DFT code, 2 runs (144 atoms): 36 to 37 s each on one H100.", "HSE06 relaxations and searches for lower states under strain of the perfect supercell, in the DFT code, 3 runs (144 atoms): 38 to 68 s each on one H200.", "HSE06 relaxations and searches for lower states under strain, in the DFT code, 2 runs (145 atoms): 151 to 182 s each on one H100.", "DD-r²SCAN relaxation and search for lower states of the perfect supercell, in the DFT code (144 atoms): 47 s on one H200.", "DD-r²SCAN relaxation and search for lower states, in the DFT code, 2 runs (145 atoms): 37 to 47 s each on one H100.", "r²SCAN relaxation and search for lower states of the perfect supercell, in the DFT code (144 atoms): 97 s on 8 vCPUs (AMD EPYC).", "r²SCAN relaxation and search for lower states, in the DFT code, 2 runs (145 atoms): 130 to 277 s each on 8 vCPUs (AMD EPYC 9755)."]}